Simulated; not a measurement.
{"series": "Adsorption of the hydrogen halides on a free monolayer of WSe₂", "what_changes": "the halogen", "about": "These values are gathered from the members' own records, and the series may have further members that aren't given here. A pair of members is compared in the methods that have both. The methods disagree on it if two put it in opposite orders, each by more than any stated margin, and it's otherwise too close to tell if one is within that margin. Signs are counted likewise. A percentage is null where the mean size is within the margin. Agreement between methods doesn't show that they're right.", "quantities": [{"quantity": "adsorption energy, in eV", "methods_and_checks": ["Plane-wave PAW DFT, with one adsorbate in a periodic slab's cell. A learned potential proposed the poses, r²SCAN+rVV10 relaxed the best, and the other functionals took its lowest structure, which they relaxed again on metals and left as it was elsewhere, so another form may be lower in them. Each value is for the lowest structure found in which the adsorbate stays whole, counted from the clean slab and the free adsorbate, and is negative for binding. A member that reacted in every start, or in effect in its lowest structure, is missing. Reactions weren't searched for and no barrier was calculated, so a member with no remark on a lower product may be only metastable too. Members can also differ in their cell, as each one's coverage shows, and unlike surfaces in their slab's thickness and in how fully they're ended."], "members": [{"member": "HF", "note": "0.7 per nm²; hydrogen-bonded; its class is unchecked against measurements", "r²SCAN+rVV10": -0.16, "rev-vdW-DF2": -0.14, "RPBE-D3": -0.15, "HSE06-D3": -0.17, "ωB97M-V": -0.13}, {"member": "HCl", "note": "0.7 per nm²; hydrogen-bonded; its class is unchecked against measurements", "r²SCAN+rVV10": -0.16, "rev-vdW-DF2": -0.16, "RPBE-D3": -0.2, "HSE06-D3": -0.25, "ωB97M-V": -0.16}, {"member": "HBr", "note": "0.7 per nm²; hydrogen-bonded; its class is unchecked against measurements", "r²SCAN+rVV10": -0.18, "rev-vdW-DF2": -0.18, "RPBE-D3": -0.23, "HSE06-D3": -0.3, "ωB97M-V": -0.18}], "agreement": {"margin": 0.05, "all methods": {"on_each_member's_sign": {"agree": 3, "disagree": 0}, "on_each_pair's_order": {"agree": 0, "disagree": 0, "too_close_to_tell": 3}}, "rev-vdW-DF2 against r²SCAN+rVV10": {"on_each_member's_sign": {"agree": 3, "disagree": 0}, "on_each_pair's_order": {"agree": 0, "disagree": 0, "too_close_to_tell": 3}, "mean_difference": 0.00667, "mean_absolute_difference_as_percent_of_the_mean_size": 4.0, "mean_absolute_difference_in_changes_between_members_as_percent_of_their_mean_size": null}, "RPBE-D3 against r²SCAN+rVV10": {"on_each_member's_sign": {"agree": 3, "disagree": 0}, "on_each_pair's_order": {"agree": 0, "disagree": 0, "too_close_to_tell": 3}, "mean_difference": -0.0267, "mean_absolute_difference_as_percent_of_the_mean_size": 20.0, "mean_absolute_difference_in_changes_between_members_as_percent_of_their_mean_size": null}, "HSE06-D3 against r²SCAN+rVV10": {"on_each_member's_sign": {"agree": 3, "disagree": 0}, "on_each_pair's_order": {"agree": 0, "disagree": 0, "too_close_to_tell": 3}, "mean_difference": -0.0733, "mean_absolute_difference_as_percent_of_the_mean_size": 44.0, "mean_absolute_difference_in_changes_between_members_as_percent_of_their_mean_size": null}, "ωB97M-V against r²SCAN+rVV10": {"on_each_member's_sign": {"agree": 3, "disagree": 0}, "on_each_pair's_order": {"agree": 0, "disagree": 0, "too_close_to_tell": 3}, "mean_difference": 0.01, "mean_absolute_difference_as_percent_of_the_mean_size": 6.0, "mean_absolute_difference_in_changes_between_members_as_percent_of_their_mean_size": null}}}]}